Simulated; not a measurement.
{"material": "C2/m CuNbO₃(021) on Pn-3m SiC₂N₄(111)", "family": "junctions of semiconductors and insulators", "design": {"substrate": "SiC2N4", "film": "CuNbO3", "fit": 1}, "method": "One abrupt interface between two stoichiometric slabs in vacuum, at 0 K, with the film strained to the substrate. Indices are on the axes of each space group's standard setting. Each crystal was relaxed beforehand in r²SCAN+rVV10 in VASP. The learned potential PET-MAD ranked its faces and endings, and with D3 chose the arrangement, and but for magnetic metals and some other magnets set the film's thinning and inner displacements and each slab's far face, which DFT holds as they are. r²SCAN+rVV10 in our DFT code (PAW, 480 eV, dipole correction) relaxed up to 6 Å on each side of the interface, and the same atoms of each slab alone, for up to three pairs of endings. The values are those of the pair with the highest work of separation less the cost of its two cuts, which is the potential's less what the bare slabs gain in DFT. That pair's bare substrate is then looked up in a table, made once beforehand, of the slabs that this library's calculations relaxed for the same cut of that face. The lowest in the same cell and on the same k-mesh is taken, unless one on another mesh, or in a smaller cell that tiles this one, is clearly lower. Any with more paired anions is passed over. The table's slab is run as it stands, in this cell and on this k-mesh, and here it's 0.50 J/m² lower than the search's own. So the work of separation, the substrate's bare levels and the dipole are that slab's. The bare film is the search's own, and may not be its lowest. The field that carries the joined cell's band edges to the interface is still fitted with the search's own slab. Band edges are those of the unstrained bulk crystals in HSE06, plus any spin–orbit shift, lined up by the atoms' potentials in each slab's middle, and followed to the interface along any field there. The spin–orbit shifts of CuNbO₃ are from r²SCAN in VASP.", "check_against_measurements": {"summary": "The valence offsets were compared with published measurements on 103 pairs, whatever face was measured, and the conduction offsets on 40, many of them derived from measured gaps. They were 0.91 and 0.93 eV off (root mean square). Half of the valence offsets were within 0.38 eV, but 19 missed by over 1 eV, and the worst by 3.9 eV. Sorted afterwards, those with a face that is said to be made neutral by a partly filled plane, or with a warning of a field, did no better than predicting no change, and those with a gap of over 6 eV were about 1.2 eV off. The work and the dipole are unchecked. About a fifth of the library was added after this comparison: most of its magnets, ordered alloys and semimetals, every crystal of over 24 atoms, and those with Pr, Nd or a noble gas.", "properties": {"valence offset": {"bar": "missed, with a mean error in a change of 0.92 eV, against a bar of 0.35 and 1.76 for predicting no change", "least_change_taken_as_resolved": "0.95 eV"}, "conduction offset": {"bar": "missed, with a mean error in a change of 0.70 eV, against a bar of 0.35 and 1.42 for predicting no change", "least_change_taken_as_resolved": "0.95 eV"}}}, "warnings": ["Nothing tests how far the two crystals would react in time, or whether this interface could be grown. Other faces, endings or oxygen contents can give very different values."], "caution": "Some of these results are doubtful; see the notes after them.", "substrate": {"formula": "SiC2N4", "space_group": "Pn-3m", "lattice_lengths_A": [6.639, 6.639, 6.639], "face": "(111)", "cells_in_the_ending": 1, "outer_planes_before_relaxing": "SiN, N₃ at 0.8 Å, C₄ at 1.2 Å, N₃ at 1.6 Å", "on_the_relaxed_bare_face": "each element's outermost atom lies at a depth of 0.0 Å for N, 0.4 Å for C and 0.8 Å for Si", "hse06_gap_eV": 5.56, "r2scan_rvv10_gap_without_spin_orbit_coupling_eV": 4.79, "spin_orbit_coupling_included": false, "bare_ionisation_energy_eV": null, "bare_electron_affinity_eV": null}, "film": {"formula": "CuNbO3", "space_group": "C2/m", "lattice_lengths_A": [9.458, 8.445, 6.685], "face": "(021)", "cells_in_the_ending": 1, "outer_planes_before_relaxing": "O, O at 0.4 Å, CuNbO at 1.0 Å, Cu at 1.3 Å (the cut goes through a plane of O₂, and leaves it partly filled, with O)", "on_the_relaxed_bare_face": "each element's outermost atom lies at a depth of 0.0 Å for O, 0.7 Å for Cu and 1.3 Å for Nb", "note": "The lattice lengths are the unstrained crystal's, and the bare levels the strained film's.", "hse06_gap_eV": 2.24, "r2scan_rvv10_gap_without_spin_orbit_coupling_eV": 1.28, "spin_orbit_coupling_included": true, "bare_ionisation_energy_eV": 6.63, "bare_electron_affinity_eV": 4.39}, "fit": "1 cell of CuNbO₃(021) on 1 of SiC₂N₄(111), with [100] along [10-1], in 76.4 Å² and 210 atoms; the film is strained by +3.5% and −1.3% in the plane and −0.9% along its normal", "values": {"valence_offset_eV": 0.66, "conduction_offset_eV": -2.66, "work_of_separation_J_per_m2": 0.82, "shortest_distance_across_A": 1.63, "interface_dipole_eV": null, "alignment": "straddling (type I), with the lower conduction edge in CuNbO₃ and the higher valence edge in CuNbO₃"}, "standard_errors": {}, "definitions": {"valence_offset_eV": "The film's valence edge less the substrate's.", "conduction_offset_eV": "The film's conduction edge less the substrate's.", "work_of_separation_J_per_m2": "The energy to part the interface into two relaxed slabs, with the film still strained.", "shortest_distance_across_A": "The shortest distance between an atom of the substrate and one of the film.", "interface_dipole_eV": "How far joining raises the film's levels against the substrate's, from where a common vacuum level puts them."}, "search": ["the learned potential PET-MAD, with D3's dispersion, relaxed 32 placings, and has a work of separation of 1.37 J/m² for this one, against its own bare slabs", "SiC₂N₄ ends, before relaxing and in one cell of its face, in SiN, N₃ at 0.8 Å, C₄ at 1.2 Å, N₃ at 1.6 Å", "CuNbO₃ ends, before relaxing and in one cell of its face, in O, O at 0.4 Å, CuNbO at 1.0 Å, Cu at 1.3 Å (the cut goes through a plane of O₂, and leaves it partly filled, with O)"], "other_endings": [], "bonding": "shortest distance across 1.63 Å (O–Si, the film's atom first); contacts within 1.17 times their covalent radii and 0.7 Å of both atoms' shortest: O–Si 1.3 per nm² at 1.63 Å, Nb–N 2.6 per nm² at 2.02–2.70 Å", "structure": {"cell_A": [[9.39, 0.0, 0.0], [-4.695, 8.132, 0.0], [0.0, 0.0, 56.0]], "symbols": "N Si N N N C C C C N N N Si N N Si N N N C C C C N N N Si N N Si N N N C C C C N N N Si N N Si N N N C C C C N N N Si N N Si N N N C C C C N N N Si N O O Cu O Nb Cu O Nb O O O O Nb O Cu Nb O Cu O O O O Cu O Nb Cu O Nb O O O O Nb O Cu Nb O Cu O O O O Cu O Nb Cu O Nb O O O O Nb O Cu Nb O Cu O O O O Cu O Nb Cu O Nb O O O O Nb O Cu Nb O Cu O O O O Cu O Nb Cu O Nb O O O O Nb O Cu Nb O Cu O O O O Cu O Nb Cu O Nb O O O O Nb O Cu Nb O Cu O O O O Cu O Nb Cu O Nb O O O O Nb O Cu Nb O Cu O O", "substrate_atoms": 70, "positions_from_the_learned_potential_A": [[8.86, 0.62, 6.93], [-0.16, 5.29, 8.33], [1.47, 5.18, 8.31], [-1.08, 3.93, 8.12], [-0.88, 6.76, 8.33], [9.13, 0.3, 8.05], [2.37, 4.34, 8.41], [7.15, 3.52, 8.21], [-0.58, 7.96, 8.45], [3.31, 3.6, 8.46], [6.02, 3.11, 8.24], [4.3, 0.99, 8.55], [4.57, 2.59, 9.02], [-4.64, 8.08, 9.22], [4.73, 2.71, 10.66], [-4.69, 8.13, 10.84], [-3.33, 7.33, 11.48], [3.33, 7.34, 11.49], [0.01, 1.57, 11.51], [4.69, 2.71, 11.87], [-2.35, 6.78, 11.87], [2.35, 6.78, 11.87], [-0.0, 2.71, 11.87], [-1.37, 6.21, 12.27], [1.37, 6.21, 12.27], [-0.0, 3.84, 12.27], [0.0, 5.42, 12.83], [4.69, 2.71, 13.08], [0.0, 5.42, 14.5], [4.69, 2.71, 14.75], [6.06, 1.92, 15.31], [3.33, 1.92, 15.31], [4.69, 4.29, 15.31], [0.0, 5.42, 15.71], [7.04, 1.36, 15.71], [2.35, 1.36, 15.71], [4.69, 5.42, 15.71], [8.02, 0.79, 16.11], [1.37, 0.79, 16.11], [4.69, 6.55, 16.11], [0.0, 0.0, 16.67], [0.0, 5.42, 16.91], [0.0, 0.0, 18.34], [-0.0, 5.42, 18.58], [1.37, 4.63, 19.14], [-1.37, 4.63, 19.14], [0.0, 7.0, 19.14], [0.0, 0.0, 19.54], [2.35, 4.07, 19.54], [-2.35, 4.07, 19.54], [4.69, -0.0, 19.54], [3.29, 3.51, 20.04], [6.04, 3.52, 19.92], [4.68, 1.14, 19.92], [4.7, 2.71, 20.52], [4.56, 8.08, 20.74], [4.81, 2.65, 22.22], [0.17, 0.85, 22.14], [1.81, 0.64, 22.5], [8.46, 0.1, 23.29], [-0.14, 2.5, 21.88], [5.56, 2.32, 23.12], [-1.94, 8.03, 22.57], [2.76, 7.56, 23.06], [-0.03, 3.62, 22.33], [-0.95, 7.34, 22.6], [1.78, 6.9, 22.89], [0.06, 4.76, 22.72], [0.2, 6.34, 23.31], [6.25, 2.01, 24.05], [3.35, 5.53, 49.07], [1.09, 7.8, 48.77], [2.12, 4.3, 48.37], [3.11, 1.2, 48.47], [4.32, 6.3, 47.74], [0.09, 6.35, 48.17], [0.93, 2.92, 47.83], [6.55, 0.48, 47.37], [-4.06, 7.88, 48.02], [5.28, 4.97, 46.96], [-0.93, 4.96, 47.54], [7.58, 2.04, 47.62], [1.84, 1.22, 47.33], [2.91, 7.14, 46.62], [4.02, 3.74, 46.44], [-0.72, 3.41, 46.65], [5.22, 0.88, 46.22], [1.78, 5.69, 46.13], [-2.1, 7.96, 45.95], [2.87, 2.4, 45.87], [0.34, 1.84, 45.54], [0.69, 4.36, 45.44], [-3.03, 6.59, 45.08], [-1.98, 3.47, 45.11], [3.91, 0.67, 44.73], [8.92, 0.49, 44.62], [5.4, 5.22, 44.23], [1.58, 3.03, 44.3], [5.0, 2.24, 44.05], [-0.02, 7.39, 43.9], [3.28, 7.29, 43.85], [2.82, 4.32, 43.7], [6.25, 3.51, 43.6], [2.51, 1.33, 43.55], [-1.04, 6.08, 43.2], [3.9, 5.82, 43.01], [0.38, 3.01, 42.87], [-3.12, 8.04, 42.8], [7.16, 2.15, 42.4], [-1.91, 4.72, 42.35], [5.03, 4.12, 41.96], [5.35, 6.68, 41.91], [6.24, 0.79, 41.51], [2.74, 5.83, 41.44], [-0.78, 3.01, 41.29], [4.15, 2.76, 41.12], [0.61, 7.5, 40.75], [6.26, 5.32, 40.71], [0.3, 4.51, 40.61], [-0.14, 1.57, 40.43], [3.18, 1.45, 40.35], [-1.94, 6.64, 40.16], [1.49, 5.83, 40.06], [7.14, 3.65, 40.02], [8.28, 0.27, 39.66], [3.83, 0.01, 39.48], [5.01, 5.33, 39.34], [6.2, 2.23, 39.26], [2.4, 4.48, 38.86], [2.71, 7.04, 38.81], [0.26, 6.44, 38.42], [5.28, 0.87, 38.38], [1.48, 3.11, 37.97], [2.67, 0.02, 37.9], [3.84, 5.34, 37.76], [-0.62, 5.08, 37.58], [0.54, 1.69, 37.22], [1.5, 7.65, 37.17], [4.93, 6.83, 37.08], [4.49, 3.89, 36.9], [-1.58, 3.77, 36.81], [7.38, 0.83, 36.63], [1.42, 0.02, 36.52], [2.38, 5.98, 36.48], [3.52, 2.59, 36.13], [-0.93, 2.33, 35.94], [0.24, 7.65, 35.8], [1.44, 4.56, 35.73], [-2.37, 6.8, 35.33], [2.65, 1.23, 35.28], [0.2, 0.63, 34.89], [0.52, 3.2, 34.84], [6.11, 5.44, 34.44], [7.3, 2.34, 34.36], [-0.92, 7.66, 34.22], [4.01, 7.4, 34.04], [5.17, 4.02, 33.68], [1.43, 1.84, 33.64], [4.86, 1.02, 33.54], [-0.27, 6.21, 33.36], [3.05, 6.09, 33.27], [2.62, 3.15, 33.09], [6.04, 2.35, 32.99], [2.31, 0.17, 32.95], [-1.24, 4.91, 32.59], [3.7, 4.66, 32.41], [0.18, 1.84, 32.27], [-3.33, 6.88, 32.19], [6.96, 0.99, 31.79], [7.27, 3.55, 31.74], [4.82, 2.95, 31.35], [5.14, 5.52, 31.3], [1.35, 7.76, 30.9], [2.53, 4.67, 30.83], [-0.99, 1.85, 30.69], [3.94, 1.59, 30.51], [0.4, 6.34, 30.15], [6.02, 4.14, 30.08], [0.1, 3.36, 29.99], [9.05, 0.42, 29.8], [2.94, 0.2, 29.98], [-2.07, 5.38, 29.66], [1.31, 4.65, 29.41], [6.89, 2.45, 29.46], [3.34, 7.3, 28.99], [-1.09, 6.98, 29.01], [4.84, 4.26, 28.61], [5.92, 1.1, 28.58], [2.18, 3.4, 28.18], [2.49, 5.96, 28.11], [0.0, 5.31, 27.81], [0.23, 7.86, 27.74], [1.04, 2.1, 27.42], [-2.56, 6.98, 27.71], [3.67, 4.32, 27.01], [-1.08, 3.93, 27.25], [-0.14, 0.73, 26.82], [1.18, 6.52, 26.52], [4.74, 5.7, 26.12], [3.95, 2.78, 26.14], [7.12, 2.66, 26.73], [2.29, 7.85, 25.88], [-3.76, 7.37, 26.39], [2.11, 4.9, 25.85], [2.92, 1.38, 25.58], [7.69, 1.58, 25.4], [0.07, 6.4, 24.93], [0.99, 3.53, 25.32], [-2.65, 7.96, 25.11], [-0.23, 2.37, 24.68]], "relaxed_positions_A": [[8.86, 0.62, 6.93], [-0.16, 5.29, 8.33], [1.47, 5.18, 8.31], [-1.08, 3.93, 8.12], [-0.88, 6.76, 8.33], [9.13, 0.3, 8.05], [2.37, 4.34, 8.41], [7.15, 3.52, 8.21], [-0.58, 7.96, 8.45], [3.31, 3.6, 8.46], [6.02, 3.11, 8.24], [4.3, 0.99, 8.55], [4.57, 2.59, 9.02], [-4.64, 8.08, 9.22], [4.73, 2.71, 10.66], [-4.69, 8.13, 10.84], [-3.33, 7.33, 11.48], [3.33, 7.34, 11.49], [0.01, 1.57, 11.51], [4.69, 2.71, 11.87], [-2.35, 6.78, 11.87], [2.35, 6.78, 11.87], [0.0, 2.71, 11.87], [-1.37, 6.21, 12.27], [1.37, 6.21, 12.27], [0.0, 3.84, 12.27], [0.0, 5.42, 12.83], [4.69, 2.71, 13.08], [0.0, 5.42, 14.5], [4.69, 2.71, 14.75], [6.06, 1.92, 15.31], [3.33, 1.92, 15.31], [4.69, 4.29, 15.31], [0.0, 5.42, 15.71], [7.04, 1.36, 15.71], [2.35, 1.36, 15.71], [4.69, 5.42, 15.71], [8.02, 0.79, 16.11], [1.37, 0.79, 16.11], [4.69, 6.55, 16.11], [0.0, 0.0, 16.67], [0.0, 5.42, 16.91], [0.0, 0.0, 18.34], [0.0, 5.42, 18.58], [1.37, 4.63, 19.14], [-1.37, 4.63, 19.14], [0.0, 7.0, 19.14], [0.0, 0.0, 19.54], [2.35, 4.07, 19.54], [-2.35, 4.07, 19.54], [4.69, 0.0, 19.54], [3.3, 3.51, 20.02], [6.05, 3.51, 19.92], [4.68, 1.14, 19.91], [4.7, 2.71, 20.52], [4.59, 8.1, 20.74], [4.79, 2.66, 22.22], [0.19, 0.86, 22.15], [1.84, 0.67, 22.48], [8.5, 0.09, 23.29], [-0.13, 2.51, 21.89], [5.56, 2.31, 23.1], [-1.91, 8.05, 22.55], [2.79, 7.55, 23.06], [-0.02, 3.64, 22.33], [-0.93, 7.35, 22.57], [1.8, 6.91, 22.9], [0.06, 4.78, 22.71], [0.22, 6.36, 23.3], [6.28, 1.99, 24.02], [3.35, 5.55, 49.06], [1.09, 7.81, 48.77], [2.12, 4.32, 48.36], [3.11, 1.22, 48.46], [4.32, 6.31, 47.73], [0.1, 6.36, 48.17], [0.93, 2.93, 47.83], [6.55, 0.5, 47.36], [-4.06, 7.9, 48.02], [5.28, 4.98, 46.95], [-0.93, 4.98, 47.54], [7.59, 2.05, 47.61], [1.84, 1.23, 47.32], [2.91, 7.16, 46.61], [4.02, 3.75, 46.43], [-0.72, 3.43, 46.64], [5.22, 0.9, 46.22], [1.78, 5.71, 46.12], [-2.1, 7.97, 45.94], [2.87, 2.42, 45.87], [0.34, 1.86, 45.53], [0.69, 4.37, 45.43], [-3.03, 6.6, 45.07], [-1.98, 3.48, 45.1], [3.91, 0.69, 44.73], [8.92, 0.51, 44.62], [5.4, 5.24, 44.23], [1.58, 3.05, 44.3], [5.0, 2.25, 44.04], [-0.02, 7.41, 43.9], [3.28, 7.3, 43.85], [2.82, 4.34, 43.69], [6.25, 3.53, 43.59], [2.51, 1.35, 43.55], [-1.04, 6.1, 43.19], [3.9, 5.84, 43.01], [0.38, 3.02, 42.87], [-3.12, 8.06, 42.79], [7.16, 2.17, 42.39], [-1.91, 4.74, 42.34], [5.03, 4.14, 41.95], [5.35, 6.7, 41.91], [6.24, 0.81, 41.5], [2.74, 5.85, 41.43], [-0.78, 3.03, 41.29], [4.15, 2.77, 41.11], [0.61, 7.52, 40.75], [6.26, 5.34, 40.7], [0.31, 4.53, 40.61], [-0.14, 1.59, 40.43], [3.18, 1.46, 40.34], [-1.94, 6.66, 40.16], [1.49, 5.85, 40.05], [7.14, 3.67, 40.01], [8.28, 0.29, 39.66], [3.83, 0.03, 39.47], [5.01, 5.35, 39.33], [6.2, 2.25, 39.26], [2.4, 4.49, 38.86], [2.71, 7.06, 38.81], [0.27, 6.46, 38.42], [5.28, 0.89, 38.37], [1.48, 3.13, 37.97], [2.67, 0.04, 37.89], [3.85, 5.35, 37.75], [-0.62, 5.09, 37.58], [0.54, 1.71, 37.21], [1.5, 7.66, 37.17], [4.93, 6.85, 37.07], [4.49, 3.91, 36.89], [-1.58, 3.79, 36.8], [7.38, 0.85, 36.62], [1.42, 0.04, 36.52], [2.38, 5.99, 36.48], [3.52, 2.61, 36.12], [-0.93, 2.35, 35.94], [0.24, 7.67, 35.8], [1.44, 4.57, 35.72], [-2.37, 6.81, 35.32], [2.65, 1.25, 35.27], [0.2, 0.65, 34.88], [0.52, 3.21, 34.84], [6.11, 5.45, 34.43], [7.3, 2.36, 34.36], [-0.92, 7.67, 34.22], [4.01, 7.42, 34.04], [5.17, 4.03, 33.68], [1.43, 1.85, 33.63], [4.87, 1.04, 33.53], [-0.27, 6.23, 33.36], [3.05, 6.11, 33.27], [2.62, 3.17, 33.09], [6.05, 2.36, 32.98], [2.31, 0.18, 32.94], [-1.24, 4.93, 32.58], [3.7, 4.67, 32.4], [0.18, 1.86, 32.26], [-3.32, 6.89, 32.19], [6.96, 1.0, 31.78], [7.27, 3.57, 31.74], [4.83, 2.97, 31.34], [5.14, 5.53, 31.3], [1.35, 7.77, 30.9], [2.53, 4.68, 30.82], [-0.98, 1.86, 30.68], [3.94, 1.61, 30.5], [0.4, 6.35, 30.14], [6.01, 4.15, 30.07], [0.09, 3.38, 29.98], [9.05, 0.44, 29.8], [2.96, 0.22, 29.95], [-2.07, 5.4, 29.66], [1.31, 4.67, 29.41], [6.88, 2.46, 29.45], [3.35, 7.31, 28.99], [-1.09, 6.98, 28.99], [4.83, 4.26, 28.61], [5.91, 1.08, 28.63], [2.16, 3.4, 28.19], [2.49, 5.96, 28.11], [-0.0, 5.32, 27.79], [0.25, 7.86, 27.73], [1.02, 2.09, 27.45], [-2.53, 7.0, 27.66], [3.66, 4.32, 27.01], [-1.04, 3.92, 27.2], [-0.14, 0.72, 26.84], [1.18, 6.53, 26.51], [4.71, 5.7, 26.12], [3.93, 2.77, 26.15], [7.11, 2.68, 26.7], [2.31, 7.85, 25.88], [-3.77, 7.37, 26.36], [2.08, 4.88, 25.86], [2.91, 1.37, 25.59], [7.69, 1.58, 25.4], [0.08, 6.41, 24.92], [0.99, 3.49, 25.33], [-2.68, 7.98, 25.07], [-0.2, 2.32, 24.67]], "largest_force_eV_per_A": 0.048}, "notes_on_the_results": {"warnings": ["Alone, the slab of SiC₂N₄ has states deep in its gap, as a face that isn't fully reconstructed does. Its bare levels, the dipole and the work may therefore be far from a real surface's, and so may the line-up where the crystals hardly bond.", "CuNbO₃'s bare levels, and so the dipole, are those of its partly filled plane, and may be far from a real surface's. So may the line-up, where the crystals hardly bond.", "The joined cell has rearranged, moving an atom of N in SiC₂N₄ by 1.8 Å, and another search could end elsewhere.", "Alone, the slab of SiC₂N₄ has rearranged, moving an atom of N by 3.1 Å. Its bare levels are that slab's, and the work is measured against it.", "The method joins the film to the table's slab again only where under 0.5 J/m² of work is left, so this joined cell is the search's own, and may not be the lowest. A lower one would have a higher work, and could have another line-up and dipole.", "The comparison with measurements had each search's own bare slabs and joined cell, so it doesn't test a work that is found this way."], "why_null": "Values of bare_ionisation_energy_eV, bare_electron_affinity_eV and interface_dipole_eV that aren't known to be sound are left out."}, "run_times": ["structure search with the learned potential PET-MAD and D3 (210 atoms): 1,019 s on 16 vCPUs (AMD EPYC).", "r²SCAN+rVV10 potentials and edges of a bulk crystal in our DFT code, 2 runs (14 to 20 atoms): 5 to 20 s each on 16 vCPUs (AMD EPYC, Intel Xeon).", "HSE06 band edges of a bulk crystal in our DFT code (14 atoms): 7 s on 16 vCPUs (AMD EPYC).", "HSE06 band edges of a bulk crystal in our DFT code (20 atoms): 8 s on 60 vCPUs (AMD EPYC).", "r²SCAN+rVV10 relaxation of a slab in our DFT code, 3 runs (70 to 210 atoms): 118 to 625 s each on 16 vCPUs (Intel Xeon).", "r²SCAN+rVV10 single point of a slab in our DFT code (210 atoms): 272 s on 60 vCPUs (Intel Xeon).", "r²SCAN+rVV10 single point of a slab in our DFT code, 2 runs (70 to 140 atoms): 44 to 283 s each on 16 vCPUs (Intel Xeon).", "r²SCAN+rVV10 single point of the table's slab in our DFT code (70 atoms): 31 s on 16 vCPUs (AMD EPYC).", "HSE06 band edges of SiC₂N₄, at listed points and over the zone, in our DFT code (14 atoms): 13 s on 16 vCPUs (AMD EPYC).", "HSE06 band edges of CuNbO₃, at listed points and over the zone, in our DFT code (20 atoms): 24 s on 16 vCPUs (AMD EPYC)."]}